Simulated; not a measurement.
{"series": "added F (3/4 for each (1×1) cell), on bare (100) faces of the class: metallic nitride", "what_changes": "the material, and with it the slab's cell and thickness", "about": "These values are gathered from the members' own records, and the series may have further members that aren't given here. A pair of members is compared in the methods that have both. The methods disagree on it if two put it in opposite orders, each by more than any stated margin, and it's otherwise too close to tell if one is within that margin. Signs are counted likewise. A percentage is null where the mean size is within the margin. Agreement between methods doesn't show that they're right.", "quantities": [{"quantity": "the mean energy of 1/2 F₂(g) → F(surface), in eV", "methods_and_checks": [{"for": ["bare HfN(100), at 7.4 per nm²", "bare NbN(100), at 7.7 per nm²", "bare TiN(100), at 8.4 per nm²", "bare VN(100), at 9.0 per nm²", "bare ZrN(100), at 7.2 per nm²"], "about": "r²SCAN+rVV10, on the lowest structures that a search on learned potentials and DFT's relaxations found. A mean or a change counts from the starting surface. RPBE and rev-vdW-DF2 are single points on the r²SCAN+rVV10 structures and lattice, and of those only rev-vdW-DF2 has dispersion. The cell keeps the untreated lattice, so a modified layer can be strained. Energies have no zero-point, thermal or spin–orbit terms, and none is a barrier. These values haven't been checked against measurements."}, {"for": ["bare cubic TaN(100), at 7.8 per nm²"], "about": "r²SCAN+rVV10, on the lowest structures that a search on learned potentials and DFT's relaxations found. A mean or a change counts from the starting surface. RPBE and rev-vdW-DF2 are single points on the r²SCAN+rVV10 structures and lattice, and of those only rev-vdW-DF2 has dispersion. The cell keeps the untreated lattice, so a modified layer can be strained. Energies have no zero-point, thermal or spin–orbit terms, and none is a barrier. These values haven't been checked against measurements. "}], "members": [{"member": "bare HfN(100), at 7.4 per nm²", "note": "The added atoms lie on the surface, and break none of its back bonds. Its own record lists a doubt.", "r²SCAN+rVV10": -5.35, "RPBE": -4.76, "rev-vdW-DF2": -4.96}, {"member": "bare NbN(100), at 7.7 per nm²", "note": "The added atoms lie on the surface, and break none of its back bonds. Its own record lists a doubt.", "r²SCAN+rVV10": -4.33, "RPBE": -3.77, "rev-vdW-DF2": -4.07}, {"member": "bare TiN(100), at 8.4 per nm²", "note": "The added atoms lie on the surface, and break none of its back bonds.", "r²SCAN+rVV10": -4.39, "RPBE": -3.83, "rev-vdW-DF2": -4.06}, {"member": "bare VN(100), at 9.0 per nm²", "note": "Back bonds broken in the cell: 5. Added atoms that lie beneath a neighbour: 0. Atoms other than H, N, O, S and halogens that lie over 1.2 Å from the starting places that they best match: 1 V (up to 5.1 Å; 1 lifted by over 1.5 Å, and at most 2.2). New bonds among the surface's own atoms: 1 V–N. Its own record lists a doubt.", "r²SCAN+rVV10": -3.9, "RPBE": -3.29, "rev-vdW-DF2": -3.5}, {"member": "bare ZrN(100), at 7.2 per nm²", "note": "The added atoms lie on the surface, and break none of its back bonds.", "r²SCAN+rVV10": -4.99, "RPBE": -4.44, "rev-vdW-DF2": -4.65}, {"member": "bare cubic TaN(100), at 7.8 per nm²", "note": "The added atoms lie on the surface, and break none of its back bonds. Its own record lists a doubt.", "r²SCAN+rVV10": -4.77, "RPBE": -4.16, "rev-vdW-DF2": -4.46}], "agreement": {"margin": 0.03, "all methods": {"on_each_member's_sign": {"agree": 6, "disagree": 0}, "on_each_pair's_order": {"agree": 14, "disagree": 0, "too_close_to_tell": 1}}, "RPBE against r²SCAN+rVV10": {"on_each_member's_sign": {"agree": 6, "disagree": 0}, "on_each_pair's_order": {"agree": 15, "disagree": 0}, "mean_difference": 0.58, "mean_absolute_difference_as_percent_of_the_mean_size": 12.5, "mean_absolute_difference_in_changes_between_members_as_percent_of_their_mean_size": 5.0}, "rev-vdW-DF2 against r²SCAN+rVV10": {"on_each_member's_sign": {"agree": 6, "disagree": 0}, "on_each_pair's_order": {"agree": 14, "disagree": 0, "too_close_to_tell": 1}, "mean_difference": 0.338, "mean_absolute_difference_as_percent_of_the_mean_size": 7.3, "mean_absolute_difference_in_changes_between_members_as_percent_of_their_mean_size": 9.9}}}, {"quantity": "the change of the work function, in eV", "methods_and_checks": [{"for": ["bare HfN(100), at 7.4 per nm²", "bare NbN(100), at 7.7 per nm²", "bare TiN(100), at 8.4 per nm²", "bare ZrN(100), at 7.2 per nm²"], "about": "r²SCAN+rVV10, on the lowest structures that a search on learned potentials and DFT's relaxations found. A mean or a change counts from the starting surface. RPBE and rev-vdW-DF2 are single points on the r²SCAN+rVV10 structures and lattice, and of those only rev-vdW-DF2 has dispersion. The cell keeps the untreated lattice, so a modified layer can be strained. Energies have no zero-point, thermal or spin–orbit terms, and none is a barrier. These values haven't been checked against measurements."}, {"for": ["bare VN(100), at 9.0 per nm²"], "about": "r²SCAN+rVV10, on the lowest structures that a search on learned potentials and DFT's relaxations found. A mean or a change counts from the starting surface. RPBE and rev-vdW-DF2 are single points on the r²SCAN+rVV10 structures and lattice, and of those only rev-vdW-DF2 has dispersion. The cell keeps the untreated lattice, so a modified layer can be strained. Energies have no zero-point, thermal or spin–orbit terms, and none is a barrier. These values haven't been checked against measurements. A rebuilt layer's shift of levels depends on the structure that its search ended in, which all the methods share. In 76 such layers a second search moved it by a mean 22% (0.24 eV) in r²SCAN+rVV10, and by up to 2 eV, with a change of sign. It moved 78 plain overlayers' shifts by a mean 4%, and seven of those by 0.05 to 0.5 eV."}, {"for": ["bare cubic TaN(100), at 7.8 per nm²"], "about": "r²SCAN+rVV10, on the lowest structures that a search on learned potentials and DFT's relaxations found. A mean or a change counts from the starting surface. RPBE and rev-vdW-DF2 are single points on the r²SCAN+rVV10 structures and lattice, and of those only rev-vdW-DF2 has dispersion. The cell keeps the untreated lattice, so a modified layer can be strained. Energies have no zero-point, thermal or spin–orbit terms, and none is a barrier. These values haven't been checked against measurements. "}], "members": [{"member": "bare HfN(100), at 7.4 per nm²", "note": "Its own record lists a doubt.", "r²SCAN+rVV10": 3.63, "RPBE": 3.65, "rev-vdW-DF2": 3.42}, {"member": "bare NbN(100), at 7.7 per nm²", "note": "Its own record lists a doubt.", "r²SCAN+rVV10": 3.36, "RPBE": 3.27, "rev-vdW-DF2": 3.09}, {"member": "bare TiN(100), at 8.4 per nm²", "r²SCAN+rVV10": 3.81, "RPBE": 3.69, "rev-vdW-DF2": 3.51}, {"member": "bare VN(100), at 9.0 per nm²", "note": "Its own record lists a doubt.", "r²SCAN+rVV10": 2.95, "RPBE": 2.6, "rev-vdW-DF2": 2.41}, {"member": "bare ZrN(100), at 7.2 per nm²", "r²SCAN+rVV10": 3.94, "RPBE": 3.9, "rev-vdW-DF2": 3.66}, {"member": "bare cubic TaN(100), at 7.8 per nm²", "note": "Its own record lists a doubt.", "r²SCAN+rVV10": 3.22, "RPBE": 3.11, "rev-vdW-DF2": 2.94}], "agreement": {"margin": 0.03, "all methods": {"on_each_member's_sign": {"agree": 6, "disagree": 0}, "on_each_pair's_order": {"agree": 15, "disagree": 0}}, "RPBE against r²SCAN+rVV10": {"on_each_member's_sign": {"agree": 6, "disagree": 0}, "on_each_pair's_order": {"agree": 15, "disagree": 0}, "mean_difference": -0.115, "mean_absolute_difference_as_percent_of_the_mean_size": 3.5, "mean_absolute_difference_in_changes_between_members_as_percent_of_their_mean_size": 30.2}, "rev-vdW-DF2 against r²SCAN+rVV10": {"on_each_member's_sign": {"agree": 6, "disagree": 0}, "on_each_pair's_order": {"agree": 15, "disagree": 0}, "mean_difference": -0.313, "mean_absolute_difference_as_percent_of_the_mean_size": 9.0, "mean_absolute_difference_in_changes_between_members_as_percent_of_their_mean_size": 24.9}}}]}